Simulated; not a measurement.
{"reaction": "Ru(cod)(CO)3 + Cl → Ru(cyclo[CH2CH2CHCHCH2CHCHCH])(CO)3 + HCl", "what": "Abstraction in the gas: Cl takes H from C.", "abbreviations": {"cod": "1,5-cyclooctadiene, C8H12"}, "about": "One reaction of two uncharged molecules in the gas. The first is a precursor for atomic layer or chemical vapour deposition, a fragment of one or the product of its earlier exchanges, and the other a co-reactant, etchant, by-product or radical that it may meet. Such reactions run where doses overlap, and are only analogues of those on a surface. The reaction was listed by rule, so the same pair may react faster in another way, and its molecules may never have been made. Each is taken as a monomer, though some, such as BH3 and many of Al's, dimerise. Formulas show which atoms are joined, and no multiple bonds.", "method": {"program": "PySCF 2.15.1, in Gaussian basis sets with density fitting. Elements beyond Kr have scalar-relativistic core potentials, and lighter ones no relativity.", "search": "The learned potential OrbMol-v2 searched each molecule's shapes, conformers and spins. It sought the path from random guesses with the bonds half made, and by drawing the free molecules together, and followed each saddle down on both sides. Isomers of one complex are taken to interconvert freely.", "structures": "The lowest few forms of each molecule and the lowest path's saddles were relaxed in ωB97X-D3(BJ), in def2-TZVP with def2-SVP on C and H. So were that path's intermediates, and the reactants' complex and the deepest one where the potential binds them by over 34 kJ/mol, in one whole spin. That functional also gave the harmonic vibrations (by finite differences), the dipoles, the Mayer bond orders and the Hirshfeld charges, whose free atoms are spherical, spin-restricted Hartree–Fock ones.", "energies": "Single points on those structures in def2-TZVPD, with no counterpoise correction. ωB97M-V is the main method, and each molecule has the spin that is lowest in it. Open shells are unrestricted, and so is a singlet saddle, pair's complex or molecule with a partly filled d shell, where ωB97X-D3(BJ) finds that lower. Those states were tested for stability only in that functional, from which the others start. The d⁰ molecules of Cr, Ru and Os were tested too, unless a doubt says otherwise, but are taken as open shells only where all four functionals prefer that by 8 kJ/mol or more, since exact exchange favours it. Other singlet molecules are restricted and untested. r²SCAN has no exact exchange, and usually puts barriers too low. Spin–orbit coupling is left out, but for the levels of free O, OH and halogen atoms, which are from separate first-order PBE0 runs in our DFT code.", "thermal_terms": "Ideal gases at 1 bar, of rigid rotors with unscaled harmonic vibrations, each in one conformer. The entropy of modes under about 100 cm⁻¹ is damped by Grimme's formula. All the methods share these terms.", "rates": "Transition-state theory from the free reactants over each saddle, with Eckart's tunnelling. That is in series with their meeting, as hard spheres 5 Å across, and with the products' parting, by detailed balance with such a meeting (or for a single product, with its falling apart at kT/h). They're forward rates, in the limit of high pressure, with any complex in a steady state. An error of 10 kJ/mol changes one eightfold at 300 °C. The shared entropies' error can be tenfold too, and isn't in the spread."}, "known_errors": ["Against measurements on small molecules, ωB97M-V missed three of our five marks. Its reaction enthalpies are off by 7 kJ/mol on average (8%) in 27 cases with no transition metal, which passed, and by 20 (24%) in 14 with one, which missed. Its 16 rates of abstraction are off threefold on average, which passed. Its 12 other rates are off twentyfold, and their changes between like cases by 106%, which missed. The worst are its only two of transition metals: Ti(NMe2)4 with NH3 is ten million times too slow, for no known reason, and Fe(CO)4 with H2, which changes spin, 20,000 times too fast. Its 20 activation energies are off by 7 kJ/mol (42%), which missed. In that order CCSD(T), which lacks that Ti case, is off by 6%, 16%, elevenfold, eightfold and 21%. Four more cases have no calculated rate. Nearly all the rates are of silanes and germanes, and none is of Mo, W, Ru, Rh or Ir, nor of an exchange between centres, a silylation, an addition to an oxo or a transfer of O.", "In 47 random cases with a rate, most of them small, a separate search from other random starts gave one over ten times higher in 1 (2%), by 300,000 times, and over ten times lower in 2.", "DFT refines only the potential's lowest saddle for a stage, unless that fails. "], "molecules": {"Ru(cod)(CO)3": {"spin": "singlet", "reacting_bonds": ["C–H 1.10 Å, order 0.94"], "charges_e": ["Ru +0.27", "C -0.07"], "dipole_D": 3.05, "symmetry_number": 1}, "Cl": {"spin": "doublet", "dipole_D": 0.0, "symmetry_number": 1}, "Ru(cyclo[CH2CH2CHCHCH2CHCHCH])(CO)3": {"spin": "doublet", "charges_e": ["Ru +0.29"], "dipole_D": 2.58, "symmetry_number": 1}, "HCl": {"spin": "singlet", "reacting_bonds": ["Cl–H 1.28 Å, order 0.99"], "charges_e": ["Cl -0.13"], "dipole_D": 1.26, "symmetry_number": 1}}, "reaction_enthalpy_at_298_K_kJ_mol": {"ωB97M-V": -78.5, "PW6B95-D3(BJ)": -86.0, "PBE0-D3(BJ)": -79.9, "r²SCAN-D4": -91.5, "range": "13.0 kJ/mol, 15% of their mean size", "signs": "agree"}, "of_which_zero_point_kJ_mol": -18.5, "reaction_entropy_at_298_K_J_mol_K": 30.7, "ωB97M-V_reaction_free_energy_at_1_bar_kJ_mol": {"100 °C": -89.9, "200 °C": -93.0, "300 °C": -96.2, "400 °C": -99.3}, "paths": [{"whole_spin": "doublet", "tries": 176, "path": "The lowest found. A lower one may exist.", "stages": [{"saddle_between": "the reactants' complex and the products' complex, by descents on the potential, whose saddle is like this one", "imaginary_mode_cm-1": "1373i", "enthalpy_over_the_free_reactants_at_298_K_kJ_mol": {"ωB97M-V": -58.1, "PW6B95-D3(BJ)": -69.3, "PBE0-D3(BJ)": -71.1, "r²SCAN-D4": -88.6, "range": "30.5 kJ/mol, 42% of their mean size", "signs": "agree"}, "of_which_zero_point_kJ_mol": -18.7, "entropy_at_298_K_J_mol_K": -118.7, "parting": ["C–H 1.38 Å, order 0.42"], "forming": ["Cl–H 1.56 Å, order 0.51"], "other_bonds_between_the_two": ["Ru–Cl 3.28 Å, order 0.20"], "charge_on_the_first_reactants_atoms_e": 0.34, "spin_on_them": 0.91, "structure_Å": "Ru 0.00 0.00 0.00; C -1.13 -1.97 0.36; H -0.62 -2.71 -0.28; C -2.04 -1.12 -0.26; H -2.13 -1.18 -1.34; C -3.20 -0.41 0.43; H -4.03 -0.37 -0.29; H -3.54 -1.02 1.28; C -2.87 1.02 0.85; H -2.45 1.54 -0.35; H -3.70 1.73 0.94; C -1.71 1.29 1.59; H -1.50 2.35 1.77; C -0.75 0.34 2.05; H 0.04 0.81 2.65; C -1.25 -0.97 2.70; H -0.70 -1.12 3.64; H -2.30 -0.84 3.00; C -1.09 -2.24 1.85; H -1.88 -2.98 2.10; H -0.14 -2.74 2.08; C 0.39 -0.35 -1.87; O 0.64 -0.60 -2.95; C 1.50 -0.93 0.73; O 2.40 -1.47 1.17; C 0.83 1.74 -0.07; O 1.38 2.73 -0.07; Cl -2.00 1.86 -1.81"}], "lowest_complexes_found": [{"what": "the reactants' complex", "enthalpy_over_the_free_reactants_at_298_K_kJ_mol": {"ωB97M-V": -169.4, "PW6B95-D3(BJ)": -180.7, "PBE0-D3(BJ)": -166.7, "r²SCAN-D4": -167.9, "range": "14.0 kJ/mol, 8% of their mean size", "signs": "agree"}, "entropy_at_298_K_J_mol_K": -99.6, "parting": ["C–H 1.10 Å, order 0.92"], "forming": ["Cl–H 2.60 Å, order 0.02"], "other_bonds_between_the_two": ["Ru–Cl 2.41 Å, order 0.80"], "charge_on_the_first_reactants_atoms_e": 0.36, "spin_on_them": 0.98}]}], "rates": {"°C": [100, 200, 300, 400], "log10_rate_constant_cm3_per_molecule_and_s": {"ωB97M-V": [-9.4, -9.4, -9.3, -9.3], "PW6B95-D3(BJ)": [-9.4, -9.4, -9.3, -9.3], "PBE0-D3(BJ)": [-9.4, -9.4, -9.3, -9.3], "r²SCAN-D4": [-9.4, -9.4, -9.3, -9.3], "range": [0.0, 0.0, 0.0, 0.0]}, "ωB97M-V_log10_chance_per_collision": [0.0, 0.0, 0.0, 0.0], "ωB97M-V_limited_at_300_°C_by": "the reactants' meeting, so this is only a ceiling, and the need to line up can make the real rate far lower", "ωB97M-V_tunnelling_factor_at_the_highest_saddle": [1.0, 1.0, 1.0, 1.0]}, "doubts": ["Some of these results are doubtful; see the notes after them."], "notes_on_the_results": {"doubts": ["Its highest saddle lies below the free reactants in electronic energy, where transition-state theory overstates the rate. No barrier was sought on the way into the complex before it."]}, "run_times": ["search over shapes, conformers and spins, with the learned potential OrbMol-v2, 2 runs (26 to 27 atoms): 126 to 179 s each on 16 vCPUs (AMD EPYC).", "ωB97X-D3(BJ) relaxations and vibrations, and single points in four functionals, in PySCF, 2 runs (26 to 27 atoms): 4,541 to 7,432 s each on 16 vCPUs (AMD EPYC).", "ωB97X-D3(BJ) relaxations and vibrations, and single points in four functionals, in PySCF, 2 runs (1 to 2 atoms): 4 to 8 s each on 4 vCPUs (AMD EPYC).", "search over shapes, conformers and spins, with the learned potential OrbMol-v2 (2 atoms): 10 s on 4 vCPUs (AMD EPYC).", "search for a reaction's path, with the learned potential OrbMol-v2, 2 runs (28 atoms): 1,162 to 1,486 s each on 16 vCPUs (AMD EPYC, Intel Xeon).", "ωB97X-D3(BJ) saddle search and vibrations, and single points in four functionals, in PySCF (28 atoms): 8,114 s on 16 vCPUs (AMD EPYC).", "ωB97X-D3(BJ) relaxation of a complex, its vibrations, and single points in four functionals, in PySCF (28 atoms): 10,873 s on 16 vCPUs (AMD EPYC)."]}